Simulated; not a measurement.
{"formula": "AgScSi2O6", "space_group": "C2/c", "property": "elastic stiffness", "method": {"name": "r²SCAN, from the stresses under strains of about 1% with the atoms relaxed, at 0 K", "program": "dft", "known_error": "In our tests of r²SCAN on semiconductors and insulators without moments, the bulk modulus was typically 6% from the measured one (167 crystals), and the shear modulus 4%, mostly too high (57)."}, "notes": ["The constants are the independent ones, in Voigt's notation, with x along a and y in the plane of a and b.", "The first three moduli are a polycrystal's, as Hill's means of Reuss's and Voigt's bounds, and they give the sound speeds and the Debye temperature. The hydrostatic bulk modulus is a single crystal's, in the limit of zero pressure. The minimum conductivity is Cahill's estimate of what vibrations alone would carry in the same solid fully disordered, at high temperature, and isn't the crystal's.", "An elastically stable crystal can still have unstable vibrations.", "The remaining notes are on the crystal's structure and ground state.", "r²SCAN puts Cu's and Ag's filled d levels too high, so such a compound's gap is typically 0.8 to 1.5 eV too narrow, and can close."], "structure": {"cell": {"a": 9.918, "b": 9.191, "c": 5.36, "beta": 106.77}, "sites": [["Ag", "4e", 0, 0.2037, 0.25], ["Sc", "4e", 0, 0.6081, 0.25], ["Si", "8f", 0.2095, 0.0848, 0.7636], ["O", "8f", 0.1195, 0.4293, 0.1404], ["O", "8f", 0.1447, 0.2454, 0.7072], ["O", "8f", 0.1505, 0.0075, 0.989]], "relaxed_in": "r²SCAN", "starting_structure": "a guess, made by putting other elements into another crystal's structure, and relaxing or resizing it with learned potentials"}, "values": {"bulk_modulus_GPa": 124, "shear_modulus_GPa": 57.1, "young_modulus_GPa": 148, "poisson_ratio": 0.3, "elastically_stable": true, "elastic_constants_GPa": {"C11": 189, "C12": 98.1, "C13": 62.1, "C22": 193, "C23": 89.5, "C33": 258, "C44": 46.0, "C55": 44.6, "C66": 78.1, "C15": 14.5, "C25": 13.3, "C35": 13.1, "C46": -3.2}, "density_g_per_cm3": 4.33, "hydrostatic_bulk_modulus_GPa": 121, "bulk_modulus_bounds_GPa": [121, 127], "shear_modulus_bounds_GPa": [54.4, 59.8], "universal_anisotropy_index": 0.54, "bulk_over_shear_modulus": 2.17, "young_moduli_along_x_y_z_GPa": [136, 128, 214], "linear_compressibilities_along_x_y_z_per_TPa": [3.41, 2.55, 2.3], "longitudinal_sound_speed_km_per_s": 6.79, "transverse_sound_speed_km_per_s": 3.63, "mean_sound_speed_km_per_s": 4.05, "debye_temperature_K": 532, "minimum_lattice_thermal_conductivity_W_per_m_K": 1.5}, "ground_state": {"method": "r²SCAN", "program": "dft", "energy_above_hull_meV_per_atom": 6, "magnetic_order": "none"}, "run_times": {"this_property": ["r²SCAN relaxation in a fixed cell for the elastic constants, 9 runs (20 atoms, 90 k-points): from 11 s (2 steps) to 26 s (5 steps) on 16 vCPUs (AMD EPYC), summing to 2.8 min."]}}